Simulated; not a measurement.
{"series": "Reactions of MoOF4 in the gas: abstraction at Mo–F", "what_changes": "the other molecule", "about": "These values are gathered from the members' own records, and the series may have further members that aren't given here. A pair of members is compared in the methods that have both. The methods disagree on it if two put it in opposite orders, each by more than any stated margin, and it's otherwise too close to tell if one is within that margin. Signs are counted likewise. A percentage is null where the mean size is within the margin. Agreement between methods doesn't show that they're right.", "quantities": [{"quantity": "the reaction's enthalpy at 298 K, in kJ/mol", "methods_and_checks": ["Single points in def2-TZVPD in PySCF, on ωB97X-D3(BJ) structures (or in a few cases ωB97X-V's) that the learned potential OrbMol-v2 proposed, with harmonic thermal terms. Each is one reaction of free molecules in the gas, which was listed by rule, and the pair may react faster in another way. Against measurements on small molecules, ωB97M-V missed three of our five marks. Its reaction enthalpies are off by 7 kJ/mol on average (8%) in 27 cases with no transition metal, which passed, and by 20 (24%) in 14 with one, which missed. Its 16 rates of abstraction are off threefold on average, which passed. Its 12 other rates are off twentyfold, and their changes between like cases by 106%, which missed. The worst are its only two of transition metals: Ti(NMe2)4 with NH3 is ten million times too slow, for no known reason, and Fe(CO)4 with H2, which changes spin, 20,000 times too fast. Its 20 activation energies are off by 7 kJ/mol (42%), which missed. In that order CCSD(T), which lacks that Ti case, is off by 6%, 16%, elevenfold, eightfold and 21%. Four more cases have no calculated rate. Nearly all the rates are of silanes and germanes, and none is of Mo, W, Ru, Rh or Ir, nor of an exchange between centres, a silylation, an addition to an oxo or a transfer of O."], "members": [{"member": "MoOF4 + CH3 → MoOF3 + CH3F", "ωB97M-V": -49.3, "PW6B95-D3(BJ)": -45.6, "PBE0-D3(BJ)": -33.3, "r²SCAN-D4": 26.1}, {"member": "MoOF4 + H → MoOF3 + HF", "note": "Its own record has doubts.", "ωB97M-V": -146.3, "PW6B95-D3(BJ)": -138.8, "PBE0-D3(BJ)": -129.1, "r²SCAN-D4": -84.1}, {"member": "MoOF4 + SiCl3 → MoOF3 + SiCl3F", "note": "Its own record has doubts.", "ωB97M-V": -232.7, "PW6B95-D3(BJ)": -211.5, "PBE0-D3(BJ)": -197.8, "r²SCAN-D4": -157.3}, {"member": "MoOF4 + SiH3 → MoOF3 + SiH3F", "ωB97M-V": -215.0, "PW6B95-D3(BJ)": -201.6, "PBE0-D3(BJ)": -183.8, "r²SCAN-D4": -140.2}], "agreement": {"margin": 4.0, "all methods": {"on_each_member's_sign": {"agree": 3, "disagree": 1}, "on_each_pair's_order": {"agree": 6, "disagree": 0}}, "PW6B95-D3(BJ) against ωB97M-V": {"on_each_member's_sign": {"agree": 4, "disagree": 0}, "on_each_pair's_order": {"agree": 6, "disagree": 0}, "mean_difference": 11.4, "mean_absolute_difference_as_percent_of_the_mean_size": 7.1, "mean_absolute_difference_in_changes_between_members_as_percent_of_their_mean_size": 9.4}, "PBE0-D3(BJ) against ωB97M-V": {"on_each_member's_sign": {"agree": 4, "disagree": 0}, "on_each_pair's_order": {"agree": 6, "disagree": 0}, "mean_difference": 24.8, "mean_absolute_difference_as_percent_of_the_mean_size": 15.4, "mean_absolute_difference_in_changes_between_members_as_percent_of_their_mean_size": 11.4}, "r²SCAN-D4 against ωB97M-V": {"on_each_member's_sign": {"agree": 3, "disagree": 1}, "on_each_pair's_order": {"agree": 6, "disagree": 0}, "mean_difference": 72.0, "mean_absolute_difference_as_percent_of_the_mean_size": 44.7, "mean_absolute_difference_in_changes_between_members_as_percent_of_their_mean_size": 6.5}}}, {"quantity": "the enthalpy of the fastest path's highest saddle over the free reactants at 298 K, in kJ/mol", "methods_and_checks": ["Single points in def2-TZVPD in PySCF, on ωB97X-D3(BJ) structures (or in a few cases ωB97X-V's) that the learned potential OrbMol-v2 proposed, with harmonic thermal terms. Each is one reaction of free molecules in the gas, which was listed by rule, and the pair may react faster in another way. Against measurements on small molecules, ωB97M-V missed three of our five marks. Its reaction enthalpies are off by 7 kJ/mol on average (8%) in 27 cases with no transition metal, which passed, and by 20 (24%) in 14 with one, which missed. Its 16 rates of abstraction are off threefold on average, which passed. Its 12 other rates are off twentyfold, and their changes between like cases by 106%, which missed. The worst are its only two of transition metals: Ti(NMe2)4 with NH3 is ten million times too slow, for no known reason, and Fe(CO)4 with H2, which changes spin, 20,000 times too fast. Its 20 activation energies are off by 7 kJ/mol (42%), which missed. In that order CCSD(T), which lacks that Ti case, is off by 6%, 16%, elevenfold, eightfold and 21%. Four more cases have no calculated rate. Nearly all the rates are of silanes and germanes, and none is of Mo, W, Ru, Rh or Ir, nor of an exchange between centres, a silylation, an addition to an oxo or a transfer of O."], "members": [{"member": "MoOF4 + CH3 → MoOF3 + CH3F", "ωB97M-V": 41.3, "PW6B95-D3(BJ)": 17.1, "PBE0-D3(BJ)": 25.1, "r²SCAN-D4": 17.7}, {"member": "MoOF4 + H → MoOF3 + HF", "note": "Its own record has doubts.", "ωB97M-V": 44.5, "PW6B95-D3(BJ)": 28.9, "PBE0-D3(BJ)": 28.4, "r²SCAN-D4": 14.2}, {"member": "MoOF4 + SiCl3 → MoOF3 + SiCl3F", "note": "Its own record has doubts.", "ωB97M-V": -9.1, "PW6B95-D3(BJ)": -24.9, "PBE0-D3(BJ)": -15.4, "r²SCAN-D4": -22.7}], "agreement": {"margin": 4.0, "all methods": {"on_each_member's_sign": {"agree": 3, "disagree": 0}, "on_each_pair's_order": {"agree": 2, "disagree": 0, "too_close_to_tell": 1}}, "PW6B95-D3(BJ) against ωB97M-V": {"on_each_member's_sign": {"agree": 3, "disagree": 0}, "on_each_pair's_order": {"agree": 2, "disagree": 0, "too_close_to_tell": 1}, "mean_difference": -18.5, "mean_absolute_difference_as_percent_of_the_mean_size": 58.6, "mean_absolute_difference_in_changes_between_members_as_percent_of_their_mean_size": 16.0}, "PBE0-D3(BJ) against ωB97M-V": {"on_each_member's_sign": {"agree": 3, "disagree": 0}, "on_each_pair's_order": {"agree": 2, "disagree": 0, "too_close_to_tell": 1}, "mean_difference": -12.9, "mean_absolute_difference_as_percent_of_the_mean_size": 40.7, "mean_absolute_difference_in_changes_between_members_as_percent_of_their_mean_size": 18.5}, "r²SCAN-D4 against ωB97M-V": {"on_each_member's_sign": {"agree": 3, "disagree": 0}, "on_each_pair's_order": {"agree": 2, "disagree": 0, "too_close_to_tell": 1}, "mean_difference": -22.5, "mean_absolute_difference_as_percent_of_the_mean_size": 71.1, "mean_absolute_difference_in_changes_between_members_as_percent_of_their_mean_size": 31.2}}}]}